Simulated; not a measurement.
{"formula": "Fr2KPdF6", "space_group": "I4/mmm", "property": "orbital make-up of the electronic states", "method": {"name": "r²SCAN, with Löwdin's projections of the states", "program": "our DFT code", "known_error": "In our tests on 61 crystals, our DFT code and VASP agreed within 0.05 eV on a centre and 1 point on a share nine times in ten, but another choice of orbitals often changes a share by 10 to 60% of itself, and typically moves a centre by 0.1 eV, or by 0.3 for an early metal's d and 0.7 for a metal's p."}, "notes": ["Our DFT code projects the states on free atoms' orbitals, made orthogonal by Löwdin's method, and our own script averages over energy, so counts and shares are approximate.", "A shell's centre is the mean energy of the middle 80% of its filled states, over all its element's atoms, and its marks are the means around their 10% and 90% points. Its count includes its share of the bonds, so a formally empty shell has one too.", "What a shell has below the lowest energy that is counted, as in the 2s bands of N, O and F, is left out, so its count can be short.", "Energies are from the valence-band top, and states are counted down to −12 eV, or −17 for K 3p. A shell may have gaps between its marks, so its centre is a mean and needn't be a level. Weight in a distant band can pull a mark far out, and the centre too.", "The shares of the highest filled and the lowest empty state are means over any states that are degenerate with them. Those within 0.3 eV can differ, since a flatter band nearby can outweigh that state.", "The rest of the states lies in shells that aren't named, such as most elements' outer s, or in no orbital, as between the atoms. Most metals' empty p shells aren't projected on, so their neighbours' counts and shares take in part of that weight.", "The values leave out spin–orbit coupling.", "The remaining notes are on the crystal's structure and ground state.", "Rough estimates, from structures that learned potentials relaxed, put some other structures of this formula higher, and DFT didn't calculate them.", "Nearly all the compounds of Fr from which the hull is built are copies of like elements' compounds, so a missing competing phase is likelier than usual.", "r²SCAN can choose the wrong magnetic order, or give one to a crystal that really has none."], "caution": "The crystal's structure or ground state is in some doubt; see the notes after the results.", "values": {"filled_shells": {"K 3p": {"electrons_per_atom": 6.0, "centre_eV": -11.97, "lower_mark_eV": -12.0, "upper_mark_eV": -11.9}, "Pd 4d": {"electrons_per_atom": 7.9, "centre_eV": -3.08, "lower_mark_eV": -6.2, "upper_mark_eV": -0.9}, "F 2p": {"electrons_per_atom": 5.7, "centre_eV": -3.52, "lower_mark_eV": -5.6, "upper_mark_eV": -1.9}}, "shares_within_0.3_eV_of_the_valence_band_top_percent": {"Pd 4d": 49, "F 2p": 47, "the rest": 4}, "shares_within_0.3_eV_of_the_conduction_band_bottom_percent": {"Pd 4d": 55, "F 2p": 40, "the rest": 5}, "shares_of_the_highest_filled_state_percent": {"Pd 4d": 49, "F 2p": 48, "the rest": 4}, "shares_of_the_lowest_empty_state_percent": {"Pd 4d": 55, "F 2p": 39, "the rest": 6}}, "structure": {"cell": {"a": 6.434, "c": 9.513}, "sites": [["Fr", "4d", 0, 0.5, 0.25], ["K", "2a", 0, 0, 0], ["Pd", "2b", 0, 0, 0.5], ["F", "4e", 0, 0, 0.2693], ["F", "8h", 0.2835, 0.2835, 0]], "relaxed_in": "r²SCAN", "starting_structure": "a guess, made by putting other elements into another crystal's structure, with its cell estimated from like compounds, by learned potentials and a fit to DFT's volumes"}, "ground_state": {"method": "r²SCAN", "program": "our DFT code", "energy_above_hull_meV_per_atom": 0, "magnetic_order": "antiferromagnetic"}, "notes_on_the_results": {"notes": ["The highest energy at which K 3p holds most of the states is −11.90 eV, and the next band begins 5.25 eV above that.", "The remaining notes are on the crystal's structure and ground state.", "Without a U, the gap in r²SCAN of a compound with moments on an open d shell can be several times too narrow."]}, "run_times": {"this_property": ["Our DFT code, r²SCAN single point with density of states (20 atoms, 5×5×5 k-mesh, 11×11×11 k-mesh for the density of states, spin-polarised): 5.4 min on 16 vCPUs (Intel Xeon)."]}}